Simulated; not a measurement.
{"series": "Paramagnetic Se on a site of O, at the charge +3, with S = 1/2", "what_changes": "the host or the site, and with them perhaps the atom that holds the spin", "about": "These values are gathered from the members' own records, and the series may have further members that aren't given here. A pair of members is compared in the methods that have both. The methods disagree on it if two put it in opposite orders, each by more than any stated margin, and it's otherwise too close to tell if one is within that margin. Signs are counted likewise. A percentage is null where the mean size is within the margin. Agreement between methods doesn't show that they're right.", "quantities": [{"quantity": "the isotropic hyperfine coupling of ⁷⁷Se, in MHz", "methods_and_checks": ["These are calculated by DFT in VASP, in HSE06, a dielectric-dependent PBE0, r²SCAN and PBEsol, all at HSE06's static structure, with no spin–orbit coupling. Even in the hybrids, a small isotropic part can be off by tens of per cent or more for that reason, as each record's tests on radicals show. Each cell has one k-point. For the same spin density a coupling goes as 1/S. Against measured couplings, HSE06's median error in size was 7% for nuclei other than transition-metal guests' own, which passed our check, and 39% for those, which missed it: d³ and d⁵ ions were too small, and the d⁷ and d⁸ ions of Co, Ni and Cu too large."], "members": [{"member": "Se_O(+3) in crystalline InGaZnO₄, with Ga and Zn ordered in rows", "note": "on site 2 of O's 4 kinds (1 Ga and 3 In at a mean 2.15 Å in the crystal); never the lowest charge", "HSE06": 753.0, "DD-PBE0": 741.0, "r²SCAN": 776.0, "PBEsol": 696.0}, {"member": "Se_O(+3) in monoclinic HfO₂", "note": "on site 2 of O's 2 kinds (3 Hf at a mean 2.08 Å in the crystal); never the lowest charge", "HSE06": 1155.0, "DD-PBE0": 1124.0, "r²SCAN": 1128.0, "PBEsol": 995.0}, {"member": "Se_O(+3) in monoclinic ZrO₂", "note": "on site 2 of O's 2 kinds (3 Zr at a mean 2.09 Å in the crystal); a small coupling of Zr is rough; never the lowest charge", "HSE06": 869.0, "DD-PBE0": 832.0, "r²SCAN": 858.0, "PBEsol": 737.0}, {"member": "Se_O(+3) in β-Ga₂O₃", "note": "on site 1 of O's 3 kinds (3 Ga at a mean 1.91 Å in the crystal); never the lowest charge", "HSE06": 48.4, "DD-PBE0": 35.2, "r²SCAN": 108.0}]}, {"quantity": "the net spin in the space that is nearer to the guest than to any other atom, in electrons", "methods_and_checks": ["These are calculated by DFT in VASP, in HSE06, a dielectric-dependent PBE0, r²SCAN and PBEsol, all at HSE06's static structure, with no spin–orbit coupling. Even in the hybrids, a small isotropic part can be off by tens of per cent or more for that reason, as each record's tests on radicals show. Each cell has one k-point. For the same spin density a coupling goes as 1/S. Against measured couplings, HSE06's median error in size was 7% for nuclei other than transition-metal guests' own, which passed our check, and 39% for those, which missed it: d³ and d⁵ ions were too small, and the d⁷ and d⁸ ions of Co, Ni and Cu too large."], "members": [{"member": "Se_O(+3) in crystalline InGaZnO₄, with Ga and Zn ordered in rows", "note": "on site 2 of O's 4 kinds (1 Ga and 3 In at a mean 2.15 Å in the crystal); never the lowest charge", "HSE06": 0.461, "DD-PBE0": 0.461, "r²SCAN": 0.444, "PBEsol": 0.421}, {"member": "Se_O(+3) in monoclinic HfO₂", "note": "on site 2 of O's 2 kinds (3 Hf at a mean 2.08 Å in the crystal); never the lowest charge", "HSE06": 0.469, "DD-PBE0": 0.465, "r²SCAN": 0.448, "PBEsol": 0.419}, {"member": "Se_O(+3) in monoclinic ZrO₂", "note": "on site 2 of O's 2 kinds (3 Zr at a mean 2.09 Å in the crystal); a small coupling of Zr is rough; never the lowest charge", "HSE06": 0.482, "DD-PBE0": 0.474, "r²SCAN": 0.458, "PBEsol": 0.428}, {"member": "Se_O(+3) in β-Ga₂O₃", "note": "on site 1 of O's 3 kinds (3 Ga at a mean 1.91 Å in the crystal); never the lowest charge", "HSE06": 0.583, "DD-PBE0": 0.588, "r²SCAN": 0.543, "PBEsol": 0.5}], "agreement": {"margin": 0.02, "all methods": {"on_each_member's_sign": {"agree": 4, "disagree": 0}, "on_each_pair's_order": {"agree": 3, "disagree": 0, "too_close_to_tell": 3}}, "DD-PBE0 against HSE06": {"on_each_member's_sign": {"agree": 4, "disagree": 0}, "on_each_pair's_order": {"agree": 3, "disagree": 0, "too_close_to_tell": 3}, "mean_difference": -0.00175, "mean_absolute_difference_as_percent_of_the_mean_size": 0.9, "mean_absolute_difference_in_changes_between_members_as_percent_of_their_mean_size": 11.3}, "r²SCAN against HSE06": {"on_each_member's_sign": {"agree": 4, "disagree": 0}, "on_each_pair's_order": {"agree": 3, "disagree": 0, "too_close_to_tell": 3}, "mean_difference": -0.0255, "mean_absolute_difference_as_percent_of_the_mean_size": 5.1, "mean_absolute_difference_in_changes_between_members_as_percent_of_their_mean_size": 19.0}, "PBEsol against HSE06": {"on_each_member's_sign": {"agree": 4, "disagree": 0}, "on_each_pair's_order": {"agree": 3, "disagree": 0, "too_close_to_tell": 3}, "mean_difference": -0.0567, "mean_absolute_difference_as_percent_of_the_mean_size": 11.4, "mean_absolute_difference_in_changes_between_members_as_percent_of_their_mean_size": 35.1}}}]}